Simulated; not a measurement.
{"reaction": "MoOCl3 + SiH3 → MoOCl2 + SiH3Cl", "what": "Abstraction in the gas: SiH3 takes Cl from Mo.", "about": "One reaction of two uncharged molecules in the gas. The first is a precursor for atomic layer or chemical vapour deposition, a fragment of one or the product of its earlier exchanges, and the other a co-reactant, etchant, by-product or radical that it may meet. Such reactions run where doses overlap, and are only analogues of those on a surface. The reaction was listed by rule, so the same pair may react faster in another way, and its molecules may never have been made. Each is taken as a monomer, though some, such as BH3 and many of Al's, dimerise. Formulas show which atoms are joined, and no multiple bonds.", "method": {"program": "PySCF 2.15.1, in Gaussian basis sets with density fitting. Elements beyond Kr have scalar-relativistic core potentials, and lighter ones no relativity.", "search": "The learned potential OrbMol-v2 searched each molecule's shapes, conformers and spins. It sought the path from random guesses with the bonds half made, and by drawing the free molecules together, and followed each saddle down on both sides. Isomers of one complex are taken to interconvert freely.", "structures": "The lowest few forms of each molecule and the lowest path's saddles were relaxed in ωB97X-D3(BJ), in def2-TZVP with def2-SVP on C and H. So were that path's intermediates, and the reactants' complex and the deepest one where the potential binds them by over 34 kJ/mol, in one whole spin. That functional also gave the harmonic vibrations (by finite differences), the dipoles, the Mayer bond orders and the Hirshfeld charges, whose free atoms are spherical, spin-restricted Hartree–Fock ones.", "energies": "Single points on those structures in def2-TZVPD, with no counterpoise correction. ωB97M-V is the main method, and each molecule has the spin that is lowest in it. Open shells are unrestricted, and so is a singlet saddle, pair's complex or molecule with a partly filled d shell, where ωB97X-D3(BJ) finds that lower. Those states were tested for stability only in that functional, from which the others start. The d⁰ molecules of Cr, Ru and Os were tested too, unless a doubt says otherwise, but are taken as open shells only where all four functionals prefer that by 8 kJ/mol or more, since exact exchange favours it. Other singlet molecules are restricted and untested. r²SCAN has no exact exchange, and usually puts barriers too low. Spin–orbit coupling is left out, but for the levels of free O, OH and halogen atoms, which are from separate first-order PBE0 runs in our DFT code.", "CCSD(T)": "On restricted Hartree–Fock orbitals with a frozen core, in def2-TZVPP, plus MP2's change on going to def2-QZVPP. It isn't extrapolated to a complete basis. Transition metals' outer s and p shells, and the d shells of Ga to Br and In to I, are correlated in these valence bases with no counterpoise correction, which overbinds their saddles and complexes (by up to 26 kJ/mol, or 39%, in a few tests in MP2).", "thermal_terms": "Ideal gases at 1 bar, of rigid rotors with unscaled harmonic vibrations, each in one conformer. The entropy of modes under about 100 cm⁻¹ is damped by Grimme's formula. All the methods share these terms.", "rates": "Transition-state theory from the free reactants over each saddle, with Eckart's tunnelling. That is in series with their meeting, as hard spheres 5 Å across, and with the products' parting, by detailed balance with such a meeting (or for a single product, with its falling apart at kT/h). They're forward rates, in the limit of high pressure, with any complex in a steady state. An error of 10 kJ/mol changes one eightfold at 300 °C. The shared entropies' error can be tenfold too, and isn't in the spread."}, "known_errors": ["Against measurements on small molecules, ωB97M-V missed three of our five marks. Its reaction enthalpies are off by 7 kJ/mol on average (8%) in 27 cases with no transition metal, which passed, and by 20 (24%) in 14 with one, which missed. Its 16 rates of abstraction are off threefold on average, which passed. Its 12 other rates are off twentyfold, and their changes between like cases by 106%, which missed. The worst are its only two of transition metals: Ti(NMe2)4 with NH3 is ten million times too slow, for no known reason, and Fe(CO)4 with H2, which changes spin, 20,000 times too fast. Its 20 activation energies are off by 7 kJ/mol (42%), which missed. In that order CCSD(T), which lacks that Ti case, is off by 6%, 16%, elevenfold, eightfold and 21%. Four more cases have no calculated rate. Nearly all the rates are of silanes and germanes, and none is of Mo, W, Ru, Rh or Ir, nor of an exchange between centres, a silylation, an addition to an oxo or a transfer of O.", "In 47 random cases with a rate, most of them small, a separate search from other random starts gave one over ten times higher in 1 (2%), by 300,000 times, and over ten times lower in 2.", "DFT refines only the potential's lowest saddle for a stage, unless that fails. "], "molecules": {"MoOCl3": {"spin": "doublet", "reacting_bonds": ["Mo–Cl 2.24 Å, order 1.09"], "charges_e": ["Mo +0.76"], "dipole_D": 0.93, "symmetry_number": 1}, "SiH3": {"spin": "doublet", "dipole_D": 0.01, "symmetry_number": 3}, "MoOCl2": {"spin": "triplet", "other_spins_over_it_kJ_mol": {"singlet, as one determinant that mixes spins (⟨S²⟩ is 0.89 in ωB97M-V), so the pure spin's gap can be twice this": {"ωB97M-V": 27.1, "PW6B95-D3(BJ)": 25.4, "PBE0-D3(BJ)": 28.3, "r²SCAN-D4": 24.1}}, "charges_e": ["Mo +0.73"], "dipole_D": 0.26, "symmetry_number": 2}, "SiH3Cl": {"spin": "singlet", "reacting_bonds": ["Si–Cl 2.05 Å, order 1.13"], "charges_e": ["Si +0.34"], "dipole_D": 1.34, "symmetry_number": 3}}, "reaction_enthalpy_at_298_K_kJ_mol": {"ωB97M-V": -149.1, "PW6B95-D3(BJ)": -126.9, "PBE0-D3(BJ)": -120.7, "r²SCAN-D4": -97.8, "CCSD(T)": -134.7, "range": "51.3 kJ/mol, 41% of their mean size", "signs": "agree"}, "of_which_zero_point_kJ_mol": 9.1, "reaction_entropy_at_298_K_J_mol_K": -4.3, "ωB97M-V_reaction_free_energy_at_1_bar_kJ_mol": {"100 °C": -147.7, "200 °C": -147.5, "300 °C": -147.2, "400 °C": -147.0}, "paths": [{"whole_spin": "triplet", "tries": 80, "path": "The lowest found. A lower one may exist.", "stages": [{"no_barrier": "On the potential the free reactants can fall together into the products' complex with no barrier. ωB97X-D3(BJ) single points at 15 places on that approach, from -61 to -188 kJ/mol over those molecules in their lowest spins, show none over 4 kJ/mol, though one between two of them wouldn't show, and that functional and basis tend to bind more than ωB97M-V does."}], "lowest_complexes_found": [{"what": "the products' complex", "enthalpy_over_the_free_reactants_at_298_K_kJ_mol": {"ωB97M-V": -179.1, "PW6B95-D3(BJ)": -155.0, "PBE0-D3(BJ)": -148.6, "r²SCAN-D4": -120.9, "range": "58.2 kJ/mol, 39% of their mean size", "signs": "agree"}, "entropy_at_298_K_J_mol_K": -146.2, "parting": ["Mo–Cl 2.61 Å, order 0.37"], "forming": ["Si–Cl 2.12 Å, order 0.91"], "charge_on_the_first_reactants_atoms_e": -0.2, "spin_on_them": 1.98}, {"what": "the reactants' complex", "enthalpy_over_the_free_reactants_at_298_K_kJ_mol": {"ωB97M-V": -6.5, "PW6B95-D3(BJ)": -16.9, "PBE0-D3(BJ)": -15.3, "r²SCAN-D4": -9.9, "range": "10.4 kJ/mol, 86% of their mean size", "signs": "agree"}, "entropy_at_298_K_J_mol_K": -141.6, "parting": ["Mo–Cl 2.27 Å, order 1.03"], "forming": ["Si–Cl 3.23 Å, order 0.04"], "other_bonds_between_the_two": ["Mo–Si 3.10 Å, order 0.29"], "charge_on_the_first_reactants_atoms_e": -0.01, "spin_on_them": 1.33}]}], "rates": {"no_saddle": "The methods enter only by the reaction's free energy, so their agreement says nothing of the rate's error.", "°C": [100, 200, 300, 400], "log10_rate_constant_cm3_per_molecule_and_s": {"hard spheres": [-9.4, -9.3, -9.3, -9.2]}, "ωB97M-V_log10_chance_per_collision": [0.0, 0.0, 0.0, 0.0], "ωB97M-V_limited_at_300_°C_by": "the reactants' meeting, so this is only a ceiling, and the need to line up can make the real rate far lower"}, "run_times": ["search over shapes, conformers and spins, with the learned potential OrbMol-v2, 4 runs (4 to 5 atoms): 12 to 19 s each on 4 vCPUs (AMD EPYC).", "ωB97X-D3(BJ) relaxations and vibrations, and single points in four functionals, in PySCF, 2 runs (4 to 5 atoms): 403 to 859 s each on 16 vCPUs (AMD EPYC, Intel Xeon).", "ωB97X-D3(BJ) relaxations and vibrations, and single points in four functionals, in PySCF, 2 runs (4 to 5 atoms): 22 to 37 s each on 4 vCPUs (AMD EPYC).", "search for a reaction's path, with the learned potential OrbMol-v2 (9 atoms): 153 s on 16 vCPUs (AMD EPYC).", "ωB97X-D3(BJ) single points along a path, in PySCF (9 atoms): 1,168 s on 8 vCPUs (AMD EPYC).", "ωB97X-D3(BJ) relaxation of a complex, its vibrations, and single points in four functionals, in PySCF, 2 runs (9 atoms): 1,118 to 2,419 s each on 8 vCPUs (AMD EPYC).", "CCSD(T) in a triple-zeta basis, and MP2 in that and a quadruple-zeta one, in PySCF (5 atoms): 1,049 s on 16 vCPUs (AMD EPYC).", "CCSD(T) in a triple-zeta basis, and MP2 in that and a quadruple-zeta one, in PySCF, 2 runs (4 to 5 atoms): 16 to 24 s each on 4 vCPUs (AMD EPYC).", "CCSD(T) in a triple-zeta basis, and MP2 in that and a quadruple-zeta one, in PySCF (4 atoms): 668 s on 8 vCPUs (AMD EPYC)."]}